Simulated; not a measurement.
{"formula": "Ce2Sc2Si2C", "space_group": "I4/mmm", "property": "Bader charges", "method": {"name": "r²SCAN, with Bader's analysis of the density", "program": "our DFT code", "known_error": "In our tests on over 100 crystals, our DFT code's and VASP's mean charges of an element differed by 0.01 e in the median, and by about 0.3 e at most, in perchlorates, where our DFT code's match a calculation with all the electrons."}, "notes": ["A Bader charge is not an oxidation state: in a salt it's usually smaller, and in an alloy it also counts how the atoms share the space.", "Our own script averages the atoms' charges, and gives any maximum of the density on a bond between two like atoms of a non-metal or metalloid to those atoms.", "Electrons between the atoms, as in an electride, count as an atom's unless the density has a maximum there.", "The remaining notes are on the crystal's structure and ground state.", "r²SCAN leaves the 4f electron of trivalent Ce at the Fermi level, which can make an insulator a metal. A partly filled 4f shell has several states in r²SCAN, and a calculation can end in one that is up to 0.1 eV per atom above the lowest.", "r²SCAN can give a metal moments that are too large, or that the real one lacks, and can choose the wrong order."], "caution": "The crystal's structure or ground state is in some doubt; see the notes after the results.", "structure": {"cell": {"a": 4.45, "c": 15.66}, "sites": [["Ce", "4e", 0, 0, 0.1654], ["Sc", "4c", 0, 0.5, 0], ["Si", "4e", 0, 0, 0.3741], ["C", "2a", 0, 0, 0]], "relaxed_in": "r²SCAN", "starting_structure": "a guess, made by putting other elements into another crystal's structure, and relaxing or resizing it with learned potentials"}, "values": {"mean_charges_e": {"Ce": 1.47, "Sc": 1.61, "Si": -2.03, "C": -2.1}, "mean_basin_volumes_Å3": {"Ce": 23.7, "Sc": 10.8, "Si": 35.0, "C": 16.0}}, "ground_state": {"method": "r²SCAN", "program": "our DFT code", "energy_above_hull_meV_per_atom": 0, "magnetic_order": "ferromagnetic", "kind_of_order_is_decided_in_this_method": false}, "notes_on_the_results": {"notes": ["The remaining notes are on the crystal's structure and ground state.", "The magnetic order is undecided, since the lowest states are too close to rank with confidence."]}, "run_times": {"this_property": ["Our DFT code, r²SCAN single point with Bader charges (7 atoms, 576 k-points, spin-polarised): 55 s on 4 vCPUs (Intel Xeon)."]}}